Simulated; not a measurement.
{"formula": "Sc3PdZn3Ge2", "space_group": "P-62m", "property": "plasma frequency and Fermi velocity", "method": {"name": "r²SCAN", "program": "The DFT code and BoltzTraP2 26.3.1", "known_error": "In our tests on 28 metals, its plasma frequencies missed the measured ones by 13% in the median and were mostly too high, most of all in the magnets Fe and FeSn, at 1.7 and 2.6 times the measured."}, "notes": ["BoltzTraP2 interpolated the bands from 126 irreducible k-points. The sums over the Fermi surface are at 300 K, without spin–orbit coupling. The plasma frequency is Drude's, unscreened. All electrons are taken to have one mean free path λ, which isn't calculated. Correlations that make electrons heavier are left out."], "values": {"plasma_frequency_eV": 2.89, "rms_fermi_velocity_1e5_m_per_s": 3.94, "resistivity_times_mean_free_path_1e-16_ohm_m2": 25.3, "lowest_plasma_frequency_eV": 2.47, "highest_plasma_frequency_eV": 3.58, "resistivity_times_mean_free_path_along_best_axis_1e-16_ohm_m2": 16.2, "resistivity_times_mean_free_path_along_worst_axis_1e-16_ohm_m2": 35.3}, "structure": {"cell": {"a": 6.637, "c": 4.042}, "sites": [["Sc", "3f", 0.4187, 0, 0], ["Pd", "1a", 0, 0, 0], ["Zn", "3g", 0.7574, 0, 0.5], ["Ge", "2d", "1/3", "2/3", 0.5]], "relaxed_in": "r²SCAN", "starting_structure": "a guess, made by putting other elements into another crystal's structure, and relaxing or resizing it with learned potentials"}, "ground_state": {"method": "r²SCAN", "program": "dft", "energy_above_hull_meV_per_atom": 0, "magnetic_order": "none"}, "notes_on_the_results": {"notes": ["The plasma frequency is 2.47 eV in the ab plane and 3.58 along c, with a root mean square of 2.89. On their own k-mesh, these sums have 0.35 states per eV and atom at the Fermi level.", "The resistivity times λ is 35.3 × 10⁻¹⁶ Ω m² in the ab plane and 16.2 along c, with a harmonic mean of 25.3."]}, "run_times": {"this_property": ["r²SCAN single point with band energies, 2 runs (9 atoms, 360 k-points): 21 s (bands at 56 k-points) and 32 s (bands at 126 k-points) on 4 vCPUs (AMD EPYC).", "r²SCAN single point with band energies (9 atoms, 360 k-points, bands at 320 k-points): 19 s on 16 vCPUs (AMD EPYC).", "BoltzTraP2, band interpolation and Boltzmann transport, 2 runs (9 atoms, 5 bands): 5 s (56 irreducible k-points) and 5 s (126 irreducible k-points) on 4 vCPUs (AMD EPYC).", "Together these used 9.3 vCPU-minutes."]}}